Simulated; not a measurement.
{"series": "Al at the grain boundaries of Ru (hcp)", "what_changes": "the boundary", "about": "These values are gathered from the members' own records, and the series may have further members that aren't given here. A pair of members is compared in the methods that have both. The methods disagree on it if two put it in opposite orders, each by more than any stated margin, and it's otherwise too close to tell if one is within that margin. Signs are counted likewise. A percentage is null where the mean size is within the margin. Agreement between methods doesn't show that they're right.", "quantities": [{"quantity": "segregation energy, in eV: the guest's lowest form at the boundary less its lowest in the bulk, so negative where it's bound", "methods_and_checks": ["r²SCAN relaxations, from a learned potential's search, with the other methods as single points on those structures, scaled to their own lattices. They're at 0 K, with one guest in a small periodic cell. In our tests on 14 cases in metals, twice the area moved the lowest segregation energy by 0.04 eV on average (6% of the mean size, and at most 0.20 eV), and the change in the work of separation by 0.05 eV on average (5% of the mean size, and at most 0.39 eV). Harder searches on other potentials found a form over 0.05 eV lower, in the bulk or at the boundary, in none of 40 random cases, and on the faces in 1 of 40. This sort missed its lab check, of segregation energies in metals. Differences between guests' enthalpies in one metal were off by 0.43 eV, or 139% of their measured size. The median of three of our higher-energy boundaries stood for a polycrystal. Ours is the lowest site's energy at 0 K, while a measurement is made hot, and averages over many sites."], "members": [{"member": "Σ13 (31-40)[0001] symmetric tilt boundary", "r²SCAN": -0.74, "PBEsol": -0.8, "RPBE": -0.69}, {"member": "(10-11)[1-210] symmetric tilt boundary", "RPBE": -0.46}, {"member": "(11-22)[1-100] symmetric tilt boundary"}, {"member": "(10-13)[1-210] symmetric tilt boundary"}, {"member": "(10-12)[1-210] symmetric tilt boundary", "RPBE": -0.54}, {"member": "(11-21)[1-100] symmetric tilt boundary"}, {"member": "(20-21)[1-210] symmetric tilt boundary"}, {"member": "Σ7 (0001) twist boundary"}, {"member": "Σ7 (21-30)[0001] symmetric tilt boundary", "r²SCAN": -0.75, "PBEsol": -0.84, "RPBE": -0.72}, {"member": "(11-23)[1-100] symmetric tilt boundary", "r²SCAN": -0.79, "PBEsol": -0.84, "RPBE": -0.75}, {"member": "(21-31) twin boundary"}, {"member": "(11-24)[1-100] symmetric tilt boundary"}]}, {"quantity": "change in the ideal work of separation, in eV for each guest, when the boundary is parted into two free faces, with the guest in its lowest form on or just under either face", "methods_and_checks": ["r²SCAN relaxations, from a learned potential's search, with the other methods as single points on those structures, scaled to their own lattices. They're at 0 K, with one guest in a small periodic cell. In our tests on 14 cases in metals, twice the area moved the lowest segregation energy by 0.04 eV on average (6% of the mean size, and at most 0.20 eV), and the change in the work of separation by 0.05 eV on average (5% of the mean size, and at most 0.39 eV). Harder searches on other potentials found a form over 0.05 eV lower, in the bulk or at the boundary, in none of 40 random cases, and on the faces in 1 of 40. This sort passed its lab check, of the sign of a guest's effect on cohesion in metals. Most of those measurements are loose, and the size of the change is unchecked."], "members": [{"member": "Σ13 (31-40)[0001] symmetric tilt boundary", "note": "In r²SCAN and RPBE, on the faces, the cell without the guest is magnetic, which may be an artefact.", "r²SCAN": -0.7, "PBEsol": -0.84}, {"member": "(10-11)[1-210] symmetric tilt boundary", "r²SCAN": -0.62, "PBEsol": -0.73}, {"member": "(11-22)[1-100] symmetric tilt boundary", "note": "In r²SCAN, on the faces, the cell without the guest is magnetic, which may be an artefact.", "r²SCAN": -0.89, "PBEsol": -0.98, "RPBE": -0.74}, {"member": "(10-13)[1-210] symmetric tilt boundary", "note": "In r²SCAN, on the faces, the cell without the guest is magnetic, which may be an artefact.", "r²SCAN": -0.74, "PBEsol": -0.84}, {"member": "(10-12)[1-210] symmetric tilt boundary", "PBEsol": -0.69, "RPBE": -0.43}, {"member": "(11-21)[1-100] symmetric tilt boundary", "note": "In r²SCAN, on the faces, the cell without the guest is magnetic, which may be an artefact.", "r²SCAN": -0.81, "PBEsol": -0.97, "RPBE": -0.68}, {"member": "(20-21)[1-210] symmetric tilt boundary", "note": "In r²SCAN, on the faces, the cell without the guest is magnetic, which may be an artefact.", "PBEsol": -0.67, "RPBE": -0.48}, {"member": "Σ7 (0001) twist boundary", "r²SCAN": -0.54, "RPBE": -0.45}, {"member": "Σ7 (21-30)[0001] symmetric tilt boundary", "note": "In r²SCAN, PBEsol and RPBE, on the faces, the cell without the guest is magnetic, which may be an artefact.", "PBEsol": -0.85, "RPBE": -0.62}, {"member": "(11-23)[1-100] symmetric tilt boundary", "note": "In r²SCAN, on the faces, the cell without the guest is magnetic, which may be an artefact.", "r²SCAN": -0.62, "PBEsol": -0.71, "RPBE": -0.46}, {"member": "(21-31) twin boundary", "note": "In r²SCAN, on the faces, the cell without the guest is magnetic, which may be an artefact.", "r²SCAN": -0.88, "PBEsol": -0.95, "RPBE": -0.74}, {"member": "(11-24)[1-100] symmetric tilt boundary", "note": "In r²SCAN, on the faces, the cell without the guest is magnetic, which may be an artefact.", "r²SCAN": -0.89, "PBEsol": -1.06, "RPBE": -0.78}]}]}